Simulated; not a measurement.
{"material": "Pnma NiSi(001) on Pnma Sr₂Si(100)", "family": "metals on semiconductors and insulators", "design": {"substrate": "Sr2Si", "film": "NiSi", "fit": 1}, "method": "One abrupt interface between two stoichiometric slabs in vacuum, at 0 K, with the film strained to the substrate. Indices are on the axes of each space group's standard setting. Each crystal was relaxed beforehand in r²SCAN+rVV10 in VASP. The learned potential PET-MAD ranked its faces and endings, and with D3 chose the arrangement, and but for magnetic metals and some other magnets set the film's thinning and inner displacements and each slab's far face, which DFT holds as they are. r²SCAN+rVV10 in our DFT code (PAW, 480 eV, dipole correction) relaxed up to 6 Å on each side of the interface, and the same atoms of each slab alone, for up to three pairs of endings. The values are those of the pair with the highest work of separation less the cost of its two cuts, which is the potential's less what the bare slabs gain in DFT. Band edges are those of the unstrained bulk crystals in HSE06, plus any spin–orbit shift from r²SCAN in VASP, lined up by the atoms' potentials in each slab's middle, and followed to the interface along any field there.", "check_against_measurements": {"summary": "The barriers were compared with published measurements on 249 pairs, whatever face was measured and with a pair's two barriers related by its measured gap, and were 0.45 eV off for electrons and 0.53 for holes (root mean square), with the largest misses on wide gaps. Their differences between two substrates under one metal beat predicting none, though for electrons only narrowly without the gaps of over 5 eV, but those between two metals on one substrate didn't: they were 0.44 eV off against 0.38, though 70% of those measured at 0.2 eV or more had the right sign. The works were compared with those of 62 pairs, mostly from liquid drops on ceramics or glass and then raised by 28% (the median by which the solid metals' calculated surface energies exceed their liquids' measured surface tensions), and were 0.76 J/m² too high on average, most of all on nitrides, SiC and diamond, and their differences were worse than predicting none (1.04 against 0.54 J/m²). The dipole is unchecked. Where two metals' barriers were calculated to differ by 0.65 eV or more, the measured difference was typically a third of that, so a ranking of metals is the calculation's, and may not hold in real contacts. The 25 electron barriers that were calculated at 0.6 eV or less, with 1.5 eV or more for holes, were 0.5 eV too low on average. About a fifth of the library was added after this comparison: most of its magnets, ordered alloys and semimetals, every crystal of over 24 atoms, and those with Pr, Nd or a noble gas. Eleven electron barriers with those metals, seven of them Cr's, were then 0.77 eV off, or 0.43 without Cr on BN, which was 2.2 eV too low. Three more were stopped unfinished.", "properties": {"electron barrier": {"bar": "missed, with an error in a change of substrate of 0.63 eV, against a bar of 0.40 and 1.31 for predicting no change", "least_change_taken_as_resolved": "0.65 eV"}, "hole barrier": {"bar": "missed, with an error in a change of substrate of 0.80 eV, against a bar of 0.40 and 1.71 for predicting no change", "least_change_taken_as_resolved": "0.8 eV"}}, "failed": {"a barrier's change between two metals on one substrate": "an error of 0.44 eV, against a bar of 0.40 and 0.38 for predicting no change", "work of separation": "an error in a change of 1.04 J/m², against a bar of 0.45 and 0.54 for predicting no change"}}, "known_limit": "Against measurements of liquid metals on crystals with a gap, this method's works of separation did worse than predicting no change. They are those of ideal, clean faces, and can be many times the measured ones, above all on diamond, SiC and nitrides.", "warnings": ["Nothing tests how far the two crystals would react in time, or whether this interface could be grown. Other faces, endings or oxygen contents can give very different values."], "caution": "Some of these results are doubtful; see the notes after them.", "substrate": {"formula": "Sr2Si", "space_group": "Pnma", "lattice_lengths_A": [8.091, 5.12, 9.56], "face": "(100)", "cells_in_the_ending": 1, "outer_planes_before_relaxing": "Sr, Sr at 1.1 Å, Si₂ at 1.9 Å, Sr at 2.7 Å", "on_the_relaxed_bare_face": "each element's outermost atom lies at a depth of 0.0 Å for Sr and 1.2 Å for Si", "hse06_gap_eV": 0.79, "r2scan_rvv10_gap_without_spin_orbit_coupling_eV": 0.59, "spin_orbit_coupling_included": true, "bare_ionisation_energy_eV": 2.44, "bare_electron_affinity_eV": 1.65}, "film": {"formula": "NiSi", "space_group": "Pnma", "lattice_lengths_A": [5.109, 3.329, 5.567], "face": "(001)", "cells_in_the_ending": 1, "outer_planes_before_relaxing": "Si, Ni at 0.6 Å, Ni at 1.3 Å, Si at 1.9 Å", "on_the_relaxed_bare_face": "each element's outermost atom lies at a depth of 0.0 Å for Si and 1.0 Å for Ni", "note": "The lattice lengths are the unstrained crystal's, and the bare levels the strained film's.", "bare_work_function_eV": 4.79}, "fit": "3 cells of NiSi(001) on 1 of Sr₂Si(100), with [100] along [010], in 49.0 Å² and 96 atoms; the film is strained by +0.2% and −4.3% in the plane and +2.9% along its normal", "values": {"electron_barrier_eV": -0.03, "hole_barrier_eV": 0.83, "work_of_separation_J_per_m2": 2.05, "shortest_distance_across_A": 2.29, "interface_dipole_eV": 3.17}, "standard_errors": {"electron_barrier_eV": 0.2, "hole_barrier_eV": 0.2, "interface_dipole_eV": 0.2}, "definitions": {"electron_barrier_eV": "The substrate's conduction edge less the Fermi level.", "hole_barrier_eV": "The Fermi level less the substrate's valence edge.", "work_of_separation_J_per_m2": "The energy to part the interface into two relaxed slabs, with the film still strained.", "shortest_distance_across_A": "The shortest distance between an atom of the substrate and one of the film.", "interface_dipole_eV": "How far joining raises the film's levels against the substrate's, from where a common vacuum level puts them.", "standard_errors": "Rough allowances for tied endings, a field in a slab, charge in r²SCAN's bands or a semimetal's gap on the k-mesh. They aren't statistical, and leave out the method's own error."}, "search": ["the learned potential PET-MAD, with D3's dispersion, relaxed 32 placings, and has a work of separation of 2.03 J/m² for this one", "Sr₂Si ends, before relaxing and in one cell of its face, in Sr, Sr at 1.1 Å, Si₂ at 1.9 Å, Sr at 2.7 Å", "NiSi ends, before relaxing and in one cell of its face, in Si, Ni at 0.6 Å, Ni at 1.3 Å, Si at 1.9 Å"], "other_endings": [], "bonding": "shortest distance across 2.29 Å (Ni–Si, the film's atom first); contacts within 1.17 times their covalent radii and 0.7 Å of both atoms' shortest: Ni–Si 4.1 per nm² at 2.29–2.31 Å, Si–Si 6.1 per nm² at 2.47–2.54 Å, Ni–Sr 8.2 per nm² at 2.71–3.33 Å, Si–Sr 4.1 per nm² at 3.12–3.16 Å", "structure": {"cell_A": [[5.12, 0.0, 0.0], [0.0, 9.56, 0.0], [0.0, 0.0, 50.4]], "symbols": "Sr Sr Si Si Sr Sr Sr Sr Si Si Sr Sr Sr Sr Si Si Sr Sr Sr Sr Si Si Sr Sr Sr Sr Si Si Sr Sr Sr Sr Si Si Sr Sr Si Ni Ni Si Si Ni Ni Si Si Ni Ni Si Si Ni Ni Si Si Ni Ni Si Si Ni Ni Si Si Ni Ni Si Si Ni Ni Si Si Ni Ni Si Si Ni Ni Si Si Ni Ni Si Si Ni Ni Si Si Ni Ni Si Si Ni Ni Si Si Ni Ni Si", "substrate_atoms": 36, "positions_from_the_learned_potential_A": [[1.28, 7.68, 6.61], [1.28, 3.75, 7.1], [3.84, 5.83, 7.87], [1.28, 0.95, 8.3], [3.84, 8.96, 8.95], [3.85, 3.1, 9.93], [1.29, 6.44, 10.28], [1.28, 0.73, 11.45], [3.84, 8.58, 12.16], [1.28, 3.8, 12.21], [3.84, 5.52, 12.98], [3.84, 1.68, 14.05], [1.28, 7.88, 14.36], [1.28, 4.04, 15.44], [3.84, 5.76, 16.2], [1.28, 0.98, 16.26], [3.84, 8.82, 17.02], [3.84, 3.1, 18.1], [1.28, 6.46, 18.41], [1.28, 0.74, 19.48], [3.84, 8.58, 20.25], [1.28, 3.8, 20.3], [3.84, 5.52, 21.07], [3.84, 1.68, 22.14], [1.28, 7.88, 22.45], [1.28, 4.04, 23.53], [3.84, 5.76, 24.29], [1.28, 0.98, 24.35], [3.85, 8.83, 25.17], [3.84, 2.98, 25.87], [1.23, 6.4, 26.33], [1.4, 0.38, 27.8], [3.96, 8.49, 28.73], [1.21, 3.68, 27.85], [3.75, 5.48, 28.83], [3.96, 2.05, 29.33], [3.57, 1.39, 43.79], [5.09, 9.35, 43.2], [2.58, 9.35, 42.53], [1.0, 1.39, 41.96], [4.25, 9.35, 41.05], [2.65, 1.39, 40.38], [0.11, 1.39, 39.74], [1.7, 9.35, 39.06], [3.56, 1.39, 38.22], [0.04, 9.35, 37.55], [2.6, 9.35, 36.87], [1.0, 1.39, 36.21], [4.28, 9.34, 35.4], [2.65, 1.24, 34.63], [0.09, 1.31, 34.0], [1.73, 9.28, 33.12], [3.54, 1.36, 32.39], [5.11, 9.38, 31.72], [2.58, 8.93, 30.83], [1.4, 1.38, 30.88], [3.57, 4.57, 43.79], [5.09, 2.98, 43.2], [2.58, 2.98, 42.53], [1.0, 4.57, 41.96], [4.25, 2.98, 41.05], [2.65, 4.57, 40.38], [0.11, 4.57, 39.74], [1.7, 2.98, 39.06], [3.56, 4.57, 38.22], [0.04, 2.98, 37.55], [2.6, 2.98, 36.87], [1.0, 4.57, 36.21], [4.23, 2.92, 35.32], [2.69, 4.62, 34.77], [0.11, 4.59, 34.1], [1.67, 2.98, 33.52], [3.56, 4.7, 32.65], [0.04, 3.08, 31.93], [2.57, 3.2, 31.46], [1.13, 4.34, 30.2], [3.57, 7.76, 43.79], [5.09, 6.17, 43.2], [2.58, 6.17, 42.53], [1.0, 7.76, 41.96], [4.25, 6.17, 41.05], [2.65, 7.76, 40.38], [0.11, 7.76, 39.74], [1.7, 6.17, 39.06], [3.56, 7.76, 38.22], [0.04, 6.16, 37.55], [2.6, 6.17, 36.87], [1.0, 7.76, 36.21], [4.26, 6.23, 35.35], [2.66, 7.84, 34.65], [0.1, 7.82, 33.99], [1.63, 6.2, 33.41], [3.65, 7.62, 32.37], [0.04, 5.95, 31.74], [2.42, 6.08, 31.27], [0.69, 7.63, 30.28]], "relaxed_positions_A": [[1.28, 7.68, 6.61], [1.28, 3.75, 7.1], [3.84, 5.83, 7.87], [1.28, 0.95, 8.3], [3.84, 8.96, 8.95], [3.85, 3.1, 9.93], [1.29, 6.44, 10.28], [1.28, 0.73, 11.45], [3.84, 8.58, 12.16], [1.28, 3.8, 12.21], [3.84, 5.52, 12.98], [3.84, 1.68, 14.05], [1.28, 7.88, 14.36], [1.28, 4.04, 15.44], [3.84, 5.76, 16.2], [1.28, 0.98, 16.26], [3.84, 8.82, 17.02], [3.84, 3.1, 18.1], [1.28, 6.46, 18.41], [1.28, 0.74, 19.48], [3.84, 8.58, 20.25], [1.28, 3.8, 20.3], [3.84, 5.52, 21.07], [3.84, 1.68, 22.14], [1.28, 7.88, 22.45], [1.28, 4.04, 23.53], [3.84, 5.76, 24.29], [1.28, 0.98, 24.35], [3.84, 8.88, 25.13], [3.85, 3.07, 26.18], [1.26, 6.32, 26.31], [1.5, 0.29, 28.34], [4.45, 9.27, 30.4], [1.17, 3.93, 28.33], [3.79, 6.35, 29.35], [3.79, 2.7, 29.75], [3.55, 1.26, 44.49], [5.07, 9.22, 43.9], [2.55, 9.22, 43.23], [0.98, 1.26, 42.66], [4.23, 9.22, 41.75], [2.63, 1.26, 41.08], [0.08, 1.26, 40.44], [1.68, 9.22, 39.76], [3.53, 1.26, 38.92], [0.01, 9.22, 38.25], [2.57, 9.22, 37.57], [0.97, 1.26, 36.91], [4.25, 9.2, 36.06], [2.64, 1.2, 35.38], [0.08, 1.22, 34.71], [1.75, 9.2, 33.97], [3.59, 1.35, 33.09], [5.14, 9.16, 32.61], [2.62, 9.24, 31.78], [1.01, 1.31, 31.36], [3.55, 4.44, 44.49], [5.07, 2.85, 43.9], [2.55, 2.85, 43.23], [0.98, 4.44, 42.66], [4.23, 2.85, 41.75], [2.63, 4.44, 41.08], [0.08, 4.44, 40.44], [1.68, 2.85, 39.76], [3.53, 4.44, 38.92], [0.01, 2.85, 38.25], [2.57, 2.85, 37.57], [0.97, 4.44, 36.91], [4.23, 2.83, 36.03], [2.65, 4.48, 35.44], [0.09, 4.47, 34.76], [1.64, 2.85, 34.16], [3.54, 4.49, 33.29], [0.01, 3.03, 32.55], [2.43, 3.03, 32.07], [1.09, 4.39, 30.76], [3.55, 7.63, 44.49], [5.07, 6.04, 43.9], [2.55, 6.04, 43.23], [0.98, 7.63, 42.66], [4.23, 6.04, 41.75], [2.63, 7.63, 41.08], [0.08, 7.63, 40.44], [1.68, 6.04, 39.76], [3.53, 7.63, 38.92], [0.01, 6.03, 38.25], [2.57, 6.04, 37.57], [0.97, 7.63, 36.91], [4.24, 6.08, 36.06], [2.63, 7.64, 35.35], [0.07, 7.63, 34.69], [1.63, 6.04, 34.02], [3.56, 7.49, 33.03], [0.02, 5.87, 32.36], [2.47, 5.82, 31.89], [1.1, 7.58, 31.11]], "largest_force_eV_per_A": 0.025}, "notes_on_the_results": {"warnings": ["The Fermi level has reached r²SCAN's own conduction band, whose carriers hold it back, so the barriers are less sure. The edges are read just behind the relaxed atoms.", "A negative barrier's size isn't reliable, since the edges were corrected after the charge had settled, and the k-mesh misses the band's extremum. It means that there is little or no barrier, and that the other is about the gap.", "The joined cell has rearranged, moving an atom of Si in Sr₂Si by 2.3 Å, and another search could end elsewhere."]}, "run_times": ["structure search with the learned potential PET-MAD and D3 (96 atoms): 138 s on 16 vCPUs (AMD EPYC).", "r²SCAN+rVV10 potentials and edges of a bulk crystal in our DFT code (12 atoms): 6 s on 16 vCPUs (AMD EPYC).", "HSE06 band edges of a bulk crystal in our DFT code (12 atoms): 10 s on 16 vCPUs (AMD EPYC).", "r²SCAN+rVV10 relaxation of a slab in our DFT code, 4 runs (36 to 96 atoms): 61 to 1,500 s each on 16 vCPUs (Intel Xeon).", "r²SCAN+rVV10 single point of a slab in our DFT code (96 atoms): 1,497 s on 16 vCPUs (Intel Xeon).", "r²SCAN+rVV10 single point of a slab in our DFT code, 2 runs (36 to 60 atoms): 67 to 106 s each on 16 vCPUs (Intel Xeon)."]}